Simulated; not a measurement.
{"series": "Paramagnetic Sr on a cation's site, where that cation's formal charge and the defect's charge add to +4, with S = 1", "what_changes": "the host or the site, and with them perhaps the atom that holds the spin", "about": "These values are gathered from the members' own records, and the series may have further members that aren't given here. A pair of members is compared in the methods that have both. The methods disagree on it if two put it in opposite orders, each by more than any stated margin, and it's otherwise too close to tell if one is within that margin. Signs are counted likewise. A percentage is null where the mean size is within the margin. Agreement between methods doesn't show that they're right.", "quantities": [{"quantity": "the isotropic hyperfine coupling of ⁸⁷Sr, in MHz", "methods_and_checks": ["These are calculated by DFT in VASP, in HSE06, a dielectric-dependent PBE0, r²SCAN and PBEsol, all at HSE06's static structure, with no spin–orbit coupling. Even in the hybrids, a small isotropic part can be off by tens of per cent or more for that reason, as each record's tests on radicals show. Each cell has one k-point. For the same spin density a coupling goes as 1/S. Against measured couplings, HSE06's median error in size was 7% for nuclei other than transition-metal guests' own, which passed our check, and 39% for those, which missed it: d³ and d⁵ ions were too small, and the d⁷ and d⁸ ions of Co, Ni and Cu too large."], "members": [{"member": "Sr_Al(+1) in wurtzite AlN", "note": "In PBEsol this coupling differs between the one k-point and a mesh by 20% of the larger.", "HSE06": -26.5, "DD-PBE0": -25.7, "PBEsol": 14.1}, {"member": "Sr_Ga(+1) in wurtzite GaN", "HSE06": -24.9, "DD-PBE0": -14.0, "r²SCAN": -9.82, "PBEsol": 13.2}, {"member": "Sr_Ga(+1) in β-Ga₂O₃", "note": "on site 2 of Ga's 2 kinds (6 O at a mean 2.00 Å in the crystal); perhaps not the lowest state", "HSE06": -6.11, "DD-PBE0": -6.53, "r²SCAN": -6.68, "PBEsol": -1.91}, {"member": "Sr_La(+1) in hexagonal La₂O₃", "note": "perhaps not the lowest state. ", "HSE06": 3.92, "DD-PBE0": 4.07, "r²SCAN": 4.77, "PBEsol": 2.97}]}, {"quantity": "the net spin in the space that is nearer to the guest than to any other atom, in electrons", "methods_and_checks": ["These are calculated by DFT in VASP, in HSE06, a dielectric-dependent PBE0, r²SCAN and PBEsol, all at HSE06's static structure, with no spin–orbit coupling. Even in the hybrids, a small isotropic part can be off by tens of per cent or more for that reason, as each record's tests on radicals show. Each cell has one k-point. For the same spin density a coupling goes as 1/S. Against measured couplings, HSE06's median error in size was 7% for nuclei other than transition-metal guests' own, which passed our check, and 39% for those, which missed it: d³ and d⁵ ions were too small, and the d⁷ and d⁸ ions of Co, Ni and Cu too large."], "members": [{"member": "Sr_Al(+1) in wurtzite AlN", "HSE06": 0.106, "DD-PBE0": 0.106, "r²SCAN": 0.104, "PBEsol": 0.106}, {"member": "Sr_Ga(+1) in wurtzite GaN", "HSE06": 0.093, "DD-PBE0": 0.092, "r²SCAN": 0.087, "PBEsol": 0.076}, {"member": "Sr_Ga(+1) in β-Ga₂O₃", "note": "on site 2 of Ga's 2 kinds (6 O at a mean 2.00 Å in the crystal); perhaps not the lowest state", "HSE06": 0.02, "DD-PBE0": 0.021, "r²SCAN": 0.019, "PBEsol": 0.019}, {"member": "Sr_La(+1) in hexagonal La₂O₃", "note": "perhaps not the lowest state. ", "HSE06": -0.001, "DD-PBE0": -0.001, "r²SCAN": -0.004, "PBEsol": -0.003}], "agreement": {"margin": 0.02, "all methods": {"on_each_member's_sign": {"agree": 2, "disagree": 0, "too_close_to_tell": 2}, "on_each_pair's_order": {"agree": 5, "disagree": 0, "too_close_to_tell": 1}}, "DD-PBE0 against HSE06": {"on_each_member's_sign": {"agree": 2, "disagree": 0, "too_close_to_tell": 2}, "on_each_pair's_order": {"agree": 5, "disagree": 0, "too_close_to_tell": 1}, "mean_difference": 0.0, "mean_absolute_difference_as_percent_of_the_mean_size": 0.9, "mean_absolute_difference_in_changes_between_members_as_percent_of_their_mean_size": 1.5}, "r²SCAN against HSE06": {"on_each_member's_sign": {"agree": 2, "disagree": 0, "too_close_to_tell": 2}, "on_each_pair's_order": {"agree": 5, "disagree": 0, "too_close_to_tell": 1}, "mean_difference": -0.003, "mean_absolute_difference_as_percent_of_the_mean_size": 5.5, "mean_absolute_difference_in_changes_between_members_as_percent_of_their_mean_size": 4.1}, "PBEsol against HSE06": {"on_each_member's_sign": {"agree": 2, "disagree": 0, "too_close_to_tell": 2}, "on_each_pair's_order": {"agree": 5, "disagree": 0, "too_close_to_tell": 1}, "mean_difference": -0.005, "mean_absolute_difference_as_percent_of_the_mean_size": 9.1, "mean_absolute_difference_in_changes_between_members_as_percent_of_their_mean_size": 13.2}}}]}